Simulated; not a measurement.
{"formula": "LaSc2Ni9", "space_group": "R-3m", "property": "plasma frequency and Fermi velocity", "method": {"name": "r²SCAN", "program": "The DFT code and BoltzTraP2 26.3.1", "known_error": "In our tests on 28 metals, its plasma frequencies missed the measured ones by 13% in the median and were mostly too high, most of all in the magnets Fe and FeSn, at 1.7 and 2.6 times the measured."}, "notes": ["BoltzTraP2 interpolated the bands from 396 irreducible k-points. The sums over the Fermi surface are at 300 K, without spin–orbit coupling. The plasma frequency is Drude's, unscreened. All electrons are taken to have one mean free path λ, which isn't calculated. Correlations that make electrons heavier are left out.", "These are the figures of the magnetic order that is given, and can change much with that order."], "caution": "The crystal's structure or ground state is in some doubt; see the notes after the results.", "values": {"plasma_frequency_eV": 2.65, "rms_fermi_velocity_1e5_m_per_s": 2.13, "resistivity_times_mean_free_path_1e-16_ohm_m2": 16.8, "lowest_plasma_frequency_eV": 2.51, "highest_plasma_frequency_eV": 2.72, "resistivity_times_mean_free_path_along_best_axis_1e-16_ohm_m2": 15.7, "resistivity_times_mean_free_path_along_worst_axis_1e-16_ohm_m2": 19.6, "spin_polarisation_of_current_percent": 11}, "structure": {"cell": {"a": 4.887, "c": 23.682}, "sites": [["La", "3a", 0, 0, 0], ["Sc", "6c", 0, 0, 0.1425], ["Ni", "3b", 0, 0, 0.5], ["Ni", "6c", 0, 0, 0.3334], ["Ni", "18h", 0.1648, 0.8352, 0.2474]], "relaxed_in": "r²SCAN", "starting_structure": "a guess, made by putting other elements into a known structure and scaling its cell"}, "ground_state": {"method": "r²SCAN", "program": "dft", "energy_above_hull_meV_per_atom": 0, "magnetic_order": "ferromagnetic"}, "notes_on_the_results": {"notes": ["The plasma frequency is 2.72 eV in the ab plane and 2.51 along c, with a root mean square of 2.65.", "The resistivity times λ is 15.7 × 10⁻¹⁶ Ω m² in the ab plane and 19.6 along c, with a harmonic mean of 16.8.", "The mean plasma frequency is 1.97 eV for the majority spin and 1.77 eV for the minority spin, which add in squares. In these sums the two spins have 0.26 and 0.55 states per eV and atom, with root-mean-square velocities of 2.77 and 1.73 × 10⁵ m/s. With one relaxation time, the current's spin polarisation is 11%, in favour of the majority spin.", "The remaining notes are on the crystal's structure and ground state.", "DFT often gives a metal weak moments that the real one lacks, so this one's may not be real."]}, "run_times": {"this_property": ["r²SCAN single point with band energies, 5 runs (12 atoms, 500 k-points, spin-polarised): from 17 s (bands at 58 k-points) to 76 s (bands at 320 k-points) on 16 vCPUs (Intel Xeon), summing to 3.9 min.", "BoltzTraP2, band interpolation and Boltzmann transport, 3 runs (12 atoms): from 4 s (18 bands, 58 irreducible k-points) to 6 s (19 bands, 396 irreducible k-points) on 4 vCPUs (AMD EPYC), summing to 15 s.", "Together these used 63 vCPU-minutes."]}}